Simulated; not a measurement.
{"material": "amorphous Si₅₇La₂₃Ta₂₀ oxide", "family": "silicate, aluminate and oxynitride glasses", "design": {"Al": 0, "Mg": 0, "Sr": 0, "La": 23, "Y": 0, "Sc": 0, "Ta": 20, "Ti": 0, "nitrogen": 0}, "nominal_atomic_percent": {"Si": 19.09, "La": 7.71, "Ta": 6.7, "O": 66.5}, "method": "One small cell of this glass, which a learned potential quenched from the melt. r²SCAN in the DFT code relaxed the atoms without spin, in a cell whose volume the potential had set, and HSE06 was run on the result. A gap lies between a cell's highest filled and lowest empty levels at Γ, so tail and defect states count. The formation energy is from the elements' crystals and O₂ and N₂ molecules, with no correction. The quench is many orders of magnitude faster than any real melt's, and the glass has no hydrogen or pores, so a deposited film may be denser or lighter. This composition may crystallise or unmix when it is really melted.", "check_against_measurements": "None of these values has been checked against measurements.", "atoms_in_the_cell": {"La": 6, "O": 54, "Si": 15, "Ta": 6}, "shows_crystalline_order": false, "formation_energy_ev_per_atom": -3.111, "r2scan_gap_ev": 3.912, "hse06_gap_ev": 5.034, "relaxation": {"converged": true, "steps": 9, "energy_change_ev": -0.227, "largest_force_left_ev_per_angstrom": 0.043}, "structure_from_the_learned_potential": {"cubic_cell_side_angstrom": 10.684, "positions_angstrom": {"La": [[7.428, 10.181, 5.856], [9.33, 3.714, 2.105], [10.391, 8.914, 0.604], [5.496, 9.187, 8.802], [1.783, 0.638, 8.888], [6.404, 8.128, 2.081]], "O": [[9.421, 8.213, 6.158], [9.831, 10.411, 4.755], [0.006, 5.055, 7.255], [0.828, 2.567, 7.038], [6.421, 8.429, 4.429], [1.925, 3.309, 10.054], [3.526, 7.267, 9.327], [10.643, 5.04, 3.2], [8.143, 3.837, 6.473], [5.633, 0.591, 7.566], [1.682, 8.885, 4.471], [5.929, 6.818, 10.266], [3.698, 8.351, 2.917], [7.264, 5.246, 8.512], [2.554, 4.424, 7.768], [3.837, 10.288, 4.87], [0.427, 2.625, 1.442], [9.714, 8.375, 2.902], [1.65, 4.464, 5.282], [7.859, 2.689, 8.859], [2.258, 0.967, 0.444], [5.533, 2.379, 1.556], [1.352, 8.962, 9.683], [10.228, 0.398, 9.724], [2.375, 6.142, 3.381], [9.574, 2.471, 4.698], [8.172, 7.963, 0.333], [4.033, 7.722, 5.422], [7.079, 1.635, 5.248], [3.282, 9.51, 8.137], [3.887, 6.517, 1.169], [1.691, 1.286, 4.677], [1.471, 7.732, 1.438], [0.363, 6.709, 5.131], [9.429, 7.049, 8.788], [4.935, 4.228, 3.342], [1.48, 7.471, 7.605], [7.499, 3.929, 3.978], [6.198, 8.022, 6.93], [8.747, 5.139, 0.311], [4.049, 1.769, 3.572], [0.873, 10.533, 6.859], [6.803, 5.974, 2.579], [3.875, 2.309, 8.717], [5.518, 10.006, 0.421], [7.716, 10.013, 8.58], [3.026, 3.274, 1.718], [3.777, 1.916, 6.183], [5.748, 3.336, 7.383], [7.019, 10.517, 2.696], [4.203, 4.761, 9.822], [7.921, 1.081, 0.23], [9.162, 1.029, 7.093], [5.964, 5.893, 5.124]], "Si": [[1.093, 5.539, 4.183], [2.751, 7.169, 2.174], [1.27, 4.106, 6.818], [4.863, 1.978, 7.395], [3.295, 1.148, 4.833], [2.396, 8.284, 8.691], [4.353, 2.956, 2.552], [3.31, 8.816, 4.461], [1.89, 2.47, 0.838], [4.378, 6.287, 10.323], [3.161, 3.751, 9.104], [7.257, 3.785, 7.822], [6.277, 5.041, 3.758], [8.058, 2.887, 5.158], [5.671, 7.464, 5.508]], "Ta": [[10.442, 6.921, 7.188], [10.481, 8.627, 4.512], [8.622, 0.889, 8.949], [0.096, 1.15, 5.809], [7.979, 6.37, 9.933], [6.43, 0.724, 1.242]]}}, "structure_relaxed_by_dft": {"cubic_cell_side_angstrom": 10.684, "positions_angstrom": {"La": [[7.442, 10.186, 5.846], [9.33, 3.831, 2.219], [10.453, 9.053, 0.692], [5.511, 9.204, 8.803], [1.746, 0.68, 8.864], [6.474, 8.12, 2.096]], "O": [[9.457, 8.178, 6.155], [9.818, 10.421, 4.696], [0.044, 5.023, 7.188], [0.887, 2.532, 7.005], [6.394, 8.413, 4.442], [1.91, 3.28, 10.062], [3.53, 7.32, 9.395], [0.026, 5.127, 3.239], [8.128, 3.825, 6.478], [5.621, 0.61, 7.626], [1.713, 8.936, 4.358], [5.934, 6.819, 10.287], [3.768, 8.388, 2.901], [7.237, 5.24, 8.512], [2.548, 4.427, 7.79], [3.849, 10.3, 4.879], [0.355, 2.692, 1.45], [9.745, 8.306, 2.981], [1.717, 4.444, 5.261], [7.85, 2.674, 8.84], [2.105, 0.933, 0.47], [5.515, 2.339, 1.543], [1.284, 8.982, 9.693], [10.198, 0.427, 9.667], [2.436, 6.194, 3.393], [9.547, 2.496, 4.672], [8.251, 7.955, 0.317], [4.005, 7.745, 5.421], [7.056, 1.613, 5.251], [3.254, 9.534, 8.184], [3.893, 6.519, 1.188], [1.705, 1.289, 4.661], [1.513, 7.813, 1.468], [0.499, 6.754, 5.188], [9.433, 6.95, 8.74], [4.906, 4.252, 3.287], [1.493, 7.448, 7.674], [7.438, 3.896, 3.999], [6.151, 7.982, 6.948], [8.673, 5.128, 0.284], [4.083, 1.766, 3.583], [0.81, 10.506, 6.81], [6.835, 5.95, 2.602], [3.86, 2.316, 8.733], [5.491, 9.926, 0.467], [7.75, 9.965, 8.433], [2.992, 3.226, 1.722], [3.771, 1.898, 6.202], [5.74, 3.337, 7.367], [7.091, 10.475, 2.643], [4.167, 4.78, 9.851], [7.828, 0.941, 0.117], [9.17, 1.074, 7.042], [5.914, 5.88, 5.124]], "Si": [[1.182, 5.58, 4.215], [2.791, 7.225, 2.183], [1.317, 4.072, 6.785], [4.852, 1.99, 7.415], [3.309, 1.157, 4.838], [2.381, 8.309, 8.755], [4.354, 2.944, 2.529], [3.337, 8.839, 4.436], [1.816, 2.461, 0.86], [4.382, 6.3, 10.348], [3.146, 3.749, 9.131], [7.244, 3.78, 7.828], [6.252, 5.028, 3.766], [8.037, 2.867, 5.169], [5.636, 7.448, 5.517]], "Ta": [[10.481, 6.881, 7.189], [10.532, 8.652, 4.551], [8.598, 0.871, 8.869], [0.104, 1.139, 5.766], [7.963, 6.37, 9.925], [6.398, 0.665, 1.223]]}}, "run_times": ["a learned potential's quench at 7 K/ps in LAMMPS, 4 melts to a run, 4 runs (400 to 403 atoms): 2,841 to 3,022 s each on 4 vCPUs (Intel Xeon).", "a learned potential's quench of 6 small cells in LAMMPS (81 atoms): 307 s on 4 vCPUs (AMD EPYC).", "r²SCAN relaxation, 6 runs (78 to 83 atoms): 47 to 136 s each on 16 vCPUs (AMD EPYC, Intel Xeon).", "r²SCAN single point, 6 runs (78 to 83 atoms): 6 to 12 s each on 16 vCPUs (AMD EPYC).", "HSE06 single point, 6 runs (78 to 83 atoms): 15 to 28 s each on 16 vCPUs (AMD EPYC, Intel Xeon)."]}